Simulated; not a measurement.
{"material": "amorphous Si₆₇La₃₃ oxide", "family": "silicate, aluminate and oxynitride glasses", "design": {"Al": 0, "Mg": 0, "Sr": 0, "La": 33, "Y": 0, "Sc": 0, "Ta": 0, "Ti": 0, "nitrogen": 0}, "nominal_atomic_percent": {"Si": 23.63, "La": 11.64, "O": 64.73}, "method": "One small cell of this glass, which a learned potential quenched from the melt. r²SCAN in the DFT code relaxed the atoms without spin, in a cell whose volume the potential had set, and HSE06 was run on the result. A gap lies between a cell's highest filled and lowest empty levels at Γ, so tail and defect states count. The formation energy is from the elements' crystals and O₂ and N₂ molecules, with no correction. The quench is many orders of magnitude faster than any real melt's, and the glass has no hydrogen or pores, so a deposited film may be denser or lighter. This composition may crystallise or unmix when it is really melted.", "check_against_measurements": "None of these values has been checked against measurements.", "atoms_in_the_cell": {"La": 10, "O": 53, "Si": 19}, "shows_crystalline_order": false, "formation_energy_ev_per_atom": -3.201, "r2scan_gap_ev": 4.511, "hse06_gap_ev": 5.721, "relaxation": {"converged": true, "steps": 6, "energy_change_ev": -0.175, "largest_force_left_ev_per_angstrom": 0.042}, "structure_from_the_learned_potential": {"cubic_cell_side_angstrom": 10.693, "positions_angstrom": {"La": [[10.347, 10.406, 4.443], [3.615, 9.971, 5.901], [5.974, 7.757, 3.419], [5.372, 2.99, 4.421], [8.866, 1.136, 7.827], [9.977, 7.555, 1.918], [8.639, 2.945, 2.538], [9.187, 4.406, 9.493], [3.043, 5.617, 2.841], [0.983, 1.94, 0.166]], "O": [[1.041, 9.17, 9.15], [4.461, 4.167, 6.658], [9.995, 9.924, 1.85], [4.807, 3.928, 2.485], [2.955, 6.328, 6.341], [5.522, 6.579, 7.056], [2.562, 2.891, 7.969], [8.901, 3.545, 6.997], [7.542, 3.795, 4.695], [7.226, 10.277, 7.496], [5.45, 3.855, 0.02], [6.724, 9.606, 2.439], [0.832, 2.428, 5.983], [10.056, 4.106, 4.548], [5.241, 0.515, 0.895], [1.528, 7.788, 2.403], [8.255, 0.332, 5.313], [0.14, 2.737, 8.631], [7.931, 0.767, 1.095], [4.901, 5.653, 4.631], [9.291, 6.664, 10.355], [2.093, 6.134, 8.872], [1.992, 3.874, 4.014], [3.406, 9.327, 7.997], [2.705, 5.545, 0.612], [8.374, 9.046, 0.019], [5.342, 6.241, 1.675], [0.776, 7.538, 7.063], [3.092, 8.057, 10.358], [7.384, 4.501, 1.538], [10.082, 3.444, 0.705], [4.15, 1.639, 6.192], [9.346, 8.396, 8.329], [3.643, 7.996, 3.901], [5.13, 2.532, 8.522], [3.38, 9.751, 1.984], [0.001, 10.137, 6.876], [6.536, 1.621, 2.97], [8.802, 5.965, 5.842], [7.612, 2.614, 9.431], [0.092, 1.916, 3.484], [7.827, 8.372, 5.546], [2.93, 10.665, 10.252], [7.029, 7.378, 9.118], [8.2, 6.865, 3.395], [10.182, 7.997, 4.399], [4.631, 6.195, 9.47], [0.857, 4.828, 7.102], [9.892, 0.506, 10.121], [2.818, 1.633, 1.471], [1.92, 9.895, 4.164], [6.698, 4.833, 8.683], [5.758, 9.749, 5.259]], "Si": [[5.959, 6.304, 8.601], [9.088, 10.419, 0.58], [2.548, 8.866, 3.058], [5.777, 4.689, 1.409], [3.15, 6.451, 10.08], [8.82, 7.267, 4.864], [6.521, 0.399, 1.909], [8.781, 4.335, 5.604], [8.498, 7.866, 9.59], [7.234, 9.889, 5.937], [0.137, 8.844, 7.826], [3.631, 0.337, 1.023], [4.051, 2.737, 7.36], [4.461, 5.733, 6.158], [0.672, 3.097, 4.454], [1.063, 3.228, 7.396], [6.204, 3.387, 9.384], [2.656, 9.287, 9.402], [1.668, 6.23, 7.337]]}}, "structure_relaxed_by_dft": {"cubic_cell_side_angstrom": 10.693, "positions_angstrom": {"La": [[10.451, 10.431, 4.473], [3.716, 9.9, 5.99], [6.005, 7.768, 3.356], [5.376, 2.96, 4.412], [8.812, 1.113, 7.825], [9.999, 7.615, 1.898], [8.632, 2.95, 2.53], [9.135, 4.389, 9.552], [3.077, 5.622, 2.849], [1.065, 2.012, 0.126]], "O": [[1.013, 9.125, 9.207], [4.458, 4.139, 6.638], [9.977, 9.986, 1.872], [4.822, 3.883, 2.482], [2.979, 6.319, 6.352], [5.518, 6.565, 7.052], [2.539, 2.91, 7.968], [8.86, 3.552, 6.967], [7.518, 3.831, 4.663], [7.204, 10.258, 7.442], [5.334, 3.849, 10.692], [6.736, 9.604, 2.361], [0.798, 2.455, 5.987], [10.031, 4.117, 4.524], [5.219, 0.566, 0.915], [1.56, 7.814, 2.448], [8.339, 0.32, 5.319], [0.124, 2.802, 8.629], [7.922, 0.791, 1.032], [4.914, 5.611, 4.628], [9.275, 6.656, 10.35], [2.075, 6.152, 8.88], [1.968, 3.915, 4.024], [3.386, 9.259, 8.084], [2.679, 5.477, 0.601], [8.452, 9.048, 0.009], [5.329, 6.201, 1.656], [0.808, 7.572, 7.053], [3.016, 8.018, 10.463], [7.373, 4.451, 1.406], [10.113, 3.459, 0.707], [4.099, 1.614, 6.189], [9.349, 8.374, 8.309], [3.695, 7.943, 3.927], [5.11, 2.502, 8.497], [3.471, 9.716, 2.056], [10.693, 10.159, 6.938], [6.581, 1.584, 2.987], [8.797, 5.988, 5.812], [7.551, 2.614, 9.463], [0.105, 1.934, 3.484], [7.775, 8.367, 5.452], [2.892, 10.626, 10.327], [7.031, 7.392, 9.101], [8.252, 6.836, 3.341], [10.178, 8.04, 4.396], [4.604, 6.257, 9.476], [0.876, 4.859, 7.064], [9.93, 0.54, 10.124], [2.773, 1.577, 1.544], [2.03, 9.883, 4.249], [6.638, 4.833, 8.701], [5.796, 9.858, 5.158]], "Si": [[5.936, 6.317, 8.608], [9.11, 10.456, 0.57], [2.607, 8.848, 3.129], [5.761, 4.65, 1.382], [3.117, 6.434, 10.108], [8.82, 7.279, 4.816], [6.536, 0.409, 1.875], [8.753, 4.356, 5.583], [8.508, 7.86, 9.582], [7.259, 9.906, 5.871], [0.146, 8.847, 7.853], [3.623, 0.313, 1.086], [4.02, 2.725, 7.34], [4.471, 5.704, 6.149], [0.66, 3.119, 4.448], [1.041, 3.263, 7.388], [6.14, 3.38, 9.389], [2.625, 9.244, 9.482], [1.688, 6.25, 7.332]]}}, "run_times": ["a learned potential's quench at 7 K/ps in LAMMPS, 4 melts to a run, 4 runs (397 atoms): 2,591 to 4,002 s each on 4 vCPUs (AMD EPYC, Intel Xeon).", "a learned potential's quench of 6 small cells in LAMMPS (82 atoms): 141 s on 4 vCPUs (AMD EPYC).", "r²SCAN relaxation, 6 runs (77 to 82 atoms): 22 to 54 s each on 16 vCPUs (AMD EPYC, Intel Xeon).", "r²SCAN single point, 6 runs (77 to 82 atoms): 5 to 11 s each on 16 vCPUs (AMD EPYC, Intel Xeon).", "HSE06 single point, 6 runs (77 to 82 atoms): 12 to 20 s each on 16 vCPUs (AMD EPYC)."]}